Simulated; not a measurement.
{"material": "I4/mmm Tb₂O₂Te(102) on P4/nmm SnO(001)", "family": "junctions of semiconductors and insulators", "design": {"substrate": "SnO", "film": "Tb2O2Te", "fit": 1}, "method": "One abrupt interface between two stoichiometric slabs in vacuum, at 0 K, with the film strained to the substrate. Indices are on the axes of each space group's standard setting. Each crystal was relaxed beforehand in r²SCAN+rVV10 in VASP. The learned potential PET-MAD ranked its faces and endings, and with D3 chose the arrangement, and but for magnetic metals and some other magnets set the film's thinning and inner displacements and each slab's far face, which DFT holds as they are. r²SCAN+rVV10 in our DFT code (PAW, 480 eV, dipole correction) relaxed up to 6 Å on each side of the interface, and the same atoms of each slab alone, for up to three pairs of endings. The values are those of the pair with the highest work of separation less the cost of its two cuts, which is the potential's less what the bare slabs gain in DFT. Band edges are those of the unstrained bulk crystals in HSE06, plus any spin–orbit shift from r²SCAN in VASP, lined up by the atoms' potentials in each slab's middle, and followed to the interface along any field there.", "check_against_measurements": {"summary": "The valence offsets were compared with published measurements on 103 pairs, whatever face was measured, and the conduction offsets on 40, many of them derived from measured gaps. They were 0.91 and 0.93 eV off (root mean square). Half of the valence offsets were within 0.38 eV, but 19 missed by over 1 eV, and the worst by 3.9 eV. Sorted afterwards, those with a face that is said to be made neutral by a partly filled plane, or with a warning of a field, did no better than predicting no change, and those with a gap of over 6 eV were about 1.2 eV off. The work and the dipole are unchecked. About a fifth of the library was added after this comparison: most of its magnets, ordered alloys and semimetals, every crystal of over 24 atoms, and those with Pr, Nd or a noble gas.", "properties": {"valence offset": {"bar": "missed, with a mean error in a change of 0.92 eV, against a bar of 0.35 and 1.76 for predicting no change", "least_change_taken_as_resolved": "0.95 eV"}, "conduction offset": {"bar": "missed, with a mean error in a change of 0.70 eV, against a bar of 0.35 and 1.42 for predicting no change", "least_change_taken_as_resolved": "0.95 eV"}}}, "known_limit": "Where our DFT code holds a lanthanide's 4f shell in the core, it uses pslibrary's PAW files with an added f projector. That projector was set by agreement with VASP, so a repeat in VASP isn't wholly independent.", "warnings": ["The 4f electrons of Tb are held in the core, as for a trivalent atom, by pslibrary's PAW files with an added f projector that was set by agreement with VASP.", "Nothing tests how far the two crystals would react in time, or whether this interface could be grown. Other faces, endings or oxygen contents can give very different values."], "caution": "Some of these results are doubtful; see the notes after them.", "substrate": {"formula": "SnO", "space_group": "P4/nmm", "lattice_lengths_A": [3.797, 3.797, 4.771], "face": "(001)", "cells_in_the_ending": 1, "outer_planes_before_relaxing": "Sn, O₂ at 1.2 Å, Sn at 2.3 Å", "on_the_relaxed_bare_face": "each element's outermost atom lies at a depth of 0.0 Å for Sn and 1.2 Å for O", "hse06_gap_eV": 0.24, "r2scan_rvv10_gap_without_spin_orbit_coupling_eV": -0.01, "spin_orbit_coupling_included": true, "bare_ionisation_energy_eV": 4.37, "bare_electron_affinity_eV": 4.13}, "film": {"formula": "Tb2O2Te", "space_group": "I4/mmm", "lattice_lengths_A": [3.917, 3.917, 12.436], "face": "(102)", "cells_in_the_ending": 1, "outer_planes_before_relaxing": "Tb, O₂Te at 0.6 Å, Tb at 1.2 Å, Tb at 1.7 Å", "on_the_relaxed_bare_face": "each element's outermost atom lies at a depth of 0.0 Å for Tb, 0.3 Å for O and 0.4 Å for Te", "note": "The lattice lengths are the unstrained crystal's, and the bare levels the strained film's.", "hse06_gap_eV": 1.76, "r2scan_rvv10_gap_without_spin_orbit_coupling_eV": 1.54, "spin_orbit_coupling_included": true, "bare_ionisation_energy_eV": 3.9, "bare_electron_affinity_eV": 2.14}, "fit": "1 cell of Tb₂O₂Te(102) on 4 of SnO(001), with [010] along [100], in 57.7 Å² and 150 atoms; the film is strained by +3.3% and −3.1% in the plane and −0.5% along its normal", "values": {"valence_offset_eV": -0.01, "conduction_offset_eV": 1.51, "work_of_separation_J_per_m2": 0.45, "shortest_distance_across_A": 3.16, "interface_dipole_eV": -0.48, "alignment": "between types I and II, as the two valence edges are nearly level"}, "standard_errors": {}, "definitions": {"valence_offset_eV": "The film's valence edge less the substrate's.", "conduction_offset_eV": "The film's conduction edge less the substrate's.", "work_of_separation_J_per_m2": "The energy to part the interface into two relaxed slabs, with the film still strained.", "shortest_distance_across_A": "The shortest distance between an atom of the substrate and one of the film.", "interface_dipole_eV": "How far joining raises the film's levels against the substrate's, from where a common vacuum level puts them."}, "search": ["the learned potential PET-MAD, with D3's dispersion, relaxed 32 placings, and has a work of separation of 0.51 J/m² for this one", "SnO ends, before relaxing and in one cell of its face, in Sn, O₂ at 1.2 Å, Sn at 2.3 Å", "Tb₂O₂Te ends, before relaxing and in one cell of its face, in Tb, O₂Te at 0.6 Å, Tb at 1.2 Å, Tb at 1.7 Å", "the potential has no spin, and was given Y in place of Tb"], "other_endings": [], "bonding": "shortest distance across 3.16 Å (Tb–Sn, the film's atom first); contacts within 1.17 times their covalent radii and 0.7 Å of both atoms' shortest: Tb–Sn 5.2 per nm² at 3.16–3.50 Å", "structure": {"cell_A": [[3.797, 0.0, 0.0], [0.0, 15.189, 0.0], [0.0, 0.0, 60.48]], "symbols": "Sn O O Sn Sn O O Sn Sn O O Sn Sn O O Sn Sn O O Sn Sn O O Sn Sn O O Sn Sn O O Sn Sn O O Sn Sn O O Sn Sn O O Sn Sn O O Sn Sn O O Sn Sn O O Sn Sn O O Sn Sn O O Sn Sn O O Sn Sn O O Sn Sn O O Sn Sn O O Sn Tb O O Te Tb Tb O O Te Tb Tb O O Te Tb Tb O O Te Tb Tb O O Te Tb Tb O O Te Tb Tb O O Te Tb Tb O O Te Tb Tb O O Te Tb Tb O O Te Tb Tb O O Te Tb Tb O O Te Tb Tb O O Te Tb Tb O O Te Tb", "substrate_atoms": 80, "positions_from_the_learned_potential_A": [[3.79, 1.9, 7.02], [3.79, 0.0, 8.18], [1.89, 1.9, 8.18], [1.89, 0.0, 9.33], [0.0, 1.9, 11.92], [0.0, 0.0, 13.08], [1.9, 1.9, 13.08], [1.9, 0.0, 14.23], [0.0, 1.9, 16.69], [0.0, 0.0, 17.85], [1.9, 1.9, 17.85], [1.9, 0.0, 19.0], [0.0, 1.9, 21.47], [0.0, 0.0, 22.62], [1.9, 1.9, 22.62], [1.9, 0.0, 23.77], [0.0, 1.78, 26.41], [0.0, 0.01, 27.77], [1.9, 1.9, 27.6], [1.9, 0.08, 28.91], [3.79, 5.7, 7.02], [3.79, 3.8, 8.18], [1.89, 5.7, 8.18], [1.89, 3.8, 9.33], [0.0, 5.7, 11.92], [0.0, 3.8, 13.08], [1.9, 5.7, 13.08], [1.9, 3.8, 14.23], [0.0, 5.7, 16.69], [0.0, 3.8, 17.85], [1.9, 5.7, 17.85], [1.9, 3.8, 19.0], [0.0, 5.7, 21.47], [0.0, 3.8, 22.62], [1.9, 5.7, 22.62], [1.9, 3.8, 23.77], [0.0, 5.74, 26.12], [0.0, 3.81, 27.33], [1.9, 5.72, 27.22], [1.9, 3.88, 28.42], [3.79, 9.5, 7.02], [3.79, 7.6, 8.18], [1.89, 9.5, 8.18], [1.89, 7.6, 9.33], [0.0, 9.49, 11.92], [0.0, 7.59, 13.08], [1.9, 9.49, 13.08], [1.9, 7.59, 14.23], [0.0, 9.49, 16.69], [0.0, 7.59, 17.85], [1.9, 9.49, 17.85], [1.9, 7.59, 19.0], [0.0, 9.49, 21.47], [0.0, 7.59, 22.62], [1.9, 9.49, 22.62], [1.9, 7.59, 23.77], [0.0, 9.57, 26.6], [0.0, 7.55, 27.5], [1.9, 9.46, 27.8], [1.9, 7.43, 28.62], [3.79, 13.29, 7.02], [3.79, 11.4, 8.18], [1.89, 13.29, 8.18], [1.89, 11.4, 9.33], [0.0, 13.29, 11.92], [0.0, 11.39, 13.08], [1.9, 13.29, 13.08], [1.9, 11.39, 14.23], [0.0, 13.29, 16.69], [0.0, 11.39, 17.85], [1.9, 13.29, 17.85], [1.9, 11.39, 19.0], [0.0, 13.29, 21.47], [0.0, 11.39, 22.62], [1.9, 13.29, 22.62], [1.9, 11.39, 23.77], [0.0, 13.23, 26.73], [0.0, 11.35, 27.95], [1.9, 13.25, 27.92], [1.9, 11.34, 29.06], [0.01, 8.81, 53.46], [1.9, 15.15, 53.01], [1.9, 7.82, 53.22], [1.91, 11.37, 53.06], [0.0, 14.22, 52.41], [1.9, 1.91, 51.85], [0.0, 8.55, 51.37], [0.0, 0.94, 51.32], [0.0, 4.65, 51.45], [1.9, 7.56, 50.9], [0.0, 10.58, 50.35], [1.9, 1.98, 49.69], [1.9, 9.57, 49.76], [1.9, 13.4, 49.77], [0.0, 1.07, 49.05], [1.9, 4.05, 48.75], [0.0, 10.71, 48.15], [0.0, 3.09, 48.12], [0.0, 6.9, 48.14], [1.9, 9.78, 47.51], [0.0, 12.69, 47.11], [1.9, 4.2, 46.5], [1.9, 11.76, 46.47], [1.9, 0.38, 46.49], [0.0, 3.27, 45.86], [1.9, 6.17, 45.46], [0.0, 12.87, 44.85], [0.0, 5.24, 44.82], [0.0, 9.05, 44.84], [1.9, 11.94, 44.21], [0.0, 14.85, 43.81], [1.9, 6.36, 43.2], [1.9, 13.92, 43.17], [1.9, 2.54, 43.19], [0.0, 5.42, 42.56], [1.9, 8.33, 42.16], [0.0, 15.03, 41.55], [0.0, 7.4, 41.52], [0.0, 11.21, 41.54], [1.9, 14.1, 40.91], [0.0, 1.82, 40.51], [1.9, 8.51, 39.91], [1.9, 0.88, 39.87], [1.9, 4.7, 39.89], [0.0, 7.58, 39.26], [1.9, 10.49, 38.87], [0.0, 2.0, 38.26], [0.0, 9.56, 38.22], [0.0, 13.37, 38.24], [1.9, 1.06, 37.62], [0.0, 3.97, 37.22], [1.9, 10.67, 36.61], [1.9, 3.04, 36.57], [1.9, 6.85, 36.59], [0.0, 9.73, 35.96], [1.9, 12.69, 35.61], [0.0, 4.16, 35.0], [0.0, 11.77, 34.98], [3.79, 0.32, 34.97], [1.9, 3.19, 34.36], [0.0, 6.2, 33.91], [1.9, 12.83, 33.34], [1.9, 5.21, 33.44], [1.89, 9.13, 33.25], [0.0, 11.87, 32.78], [1.9, 14.77, 32.27], [0.0, 6.06, 31.66], [0.0, 13.83, 31.66], [0.01, 2.43, 31.69], [1.9, 5.13, 31.3]], "relaxed_positions_A": [[3.79, 1.9, 7.02], [3.79, 0.0, 8.18], [1.89, 1.9, 8.18], [1.89, 0.0, 9.33], [0.0, 1.9, 11.92], [0.0, 0.0, 13.08], [1.9, 1.9, 13.08], [1.9, 0.0, 14.23], [0.0, 1.9, 16.69], [0.0, 0.0, 17.85], [1.9, 1.9, 17.85], [1.9, 0.0, 19.0], [0.0, 1.9, 21.47], [0.0, 0.0, 22.62], [1.9, 1.9, 22.62], [1.9, 0.0, 23.77], [0.0, 1.78, 26.36], [0.0, -0.01, 27.69], [1.9, 1.87, 27.54], [1.9, 0.05, 28.85], [3.79, 5.7, 7.02], [3.79, 3.8, 8.18], [1.89, 5.7, 8.18], [1.89, 3.8, 9.33], [0.0, 5.7, 11.92], [0.0, 3.8, 13.08], [1.9, 5.7, 13.08], [1.9, 3.8, 14.23], [0.0, 5.7, 16.69], [0.0, 3.8, 17.85], [1.9, 5.7, 17.85], [1.9, 3.8, 19.0], [0.0, 5.7, 21.47], [0.0, 3.8, 22.62], [1.9, 5.7, 22.62], [1.9, 3.8, 23.77], [0.0, 5.72, 26.14], [0.0, 3.78, 27.29], [1.9, 5.71, 27.21], [1.9, 3.82, 28.43], [3.79, 9.5, 7.02], [3.79, 7.6, 8.18], [1.89, 9.5, 8.18], [1.89, 7.6, 9.33], [0.0, 9.49, 11.92], [0.0, 7.59, 13.08], [1.9, 9.49, 13.08], [1.9, 7.59, 14.23], [0.0, 9.49, 16.69], [0.0, 7.59, 17.85], [1.9, 9.49, 17.85], [1.9, 7.59, 19.0], [0.0, 9.49, 21.47], [0.0, 7.59, 22.62], [1.9, 9.49, 22.62], [1.9, 7.59, 23.77], [0.0, 9.54, 26.52], [0.0, 7.55, 27.47], [1.9, 9.46, 27.71], [1.9, 7.45, 28.6], [3.79, 13.29, 7.02], [3.79, 11.4, 8.18], [1.89, 13.29, 8.18], [1.89, 11.4, 9.33], [0.0, 13.29, 11.92], [0.0, 11.39, 13.08], [1.9, 13.29, 13.08], [1.9, 11.39, 14.23], [0.0, 13.29, 16.69], [0.0, 11.39, 17.85], [1.9, 13.29, 17.85], [1.9, 11.39, 19.0], [0.0, 13.29, 21.47], [0.0, 11.39, 22.62], [1.9, 13.29, 22.62], [1.9, 11.39, 23.77], [0.0, 13.25, 26.61], [0.0, 11.36, 27.79], [1.9, 13.25, 27.78], [1.9, 11.36, 28.93], [0.0, 8.85, 53.46], [1.9, 15.2, 53.01], [1.9, 7.86, 53.22], [1.91, 11.41, 53.06], [0.0, 14.27, 52.41], [1.9, 1.96, 51.84], [0.0, 8.6, 51.37], [0.0, 0.99, 51.32], [0.0, 4.7, 51.45], [1.9, 7.6, 50.89], [0.0, 10.62, 50.35], [1.9, 2.03, 49.68], [1.9, 9.62, 49.76], [1.9, 13.44, 49.77], [0.0, 1.12, 49.05], [1.9, 4.1, 48.75], [0.0, 10.76, 48.15], [0.0, 3.13, 48.11], [0.0, 6.94, 48.13], [1.9, 9.83, 47.51], [0.0, 12.74, 47.11], [1.9, 4.24, 46.5], [1.9, 11.8, 46.46], [1.9, 0.43, 46.48], [0.0, 3.31, 45.86], [1.9, 6.22, 45.46], [0.0, 12.92, 44.85], [0.0, 5.29, 44.82], [0.0, 9.1, 44.84], [1.9, 11.98, 44.21], [0.0, 14.89, 43.81], [1.9, 6.4, 43.2], [1.9, 13.96, 43.17], [1.9, 2.58, 43.19], [0.0, 5.47, 42.56], [1.9, 8.38, 42.16], [0.0, 15.07, 41.55], [0.0, 7.45, 41.52], [0.0, 11.26, 41.54], [1.9, 14.14, 40.91], [0.0, 1.86, 40.51], [1.9, 8.56, 39.9], [1.9, 0.93, 39.87], [1.9, 4.74, 39.89], [0.0, 7.63, 39.26], [1.9, 10.54, 38.86], [0.0, 2.04, 38.26], [0.0, 9.6, 38.22], [0.0, 13.41, 38.24], [1.9, 1.11, 37.61], [0.0, 4.02, 37.21], [1.9, 10.72, 36.61], [1.9, 3.09, 36.57], [1.9, 6.9, 36.59], [0.0, 9.75, 35.94], [1.9, 12.73, 35.61], [0.0, 4.2, 34.97], [0.0, 11.8, 34.97], [3.8, 0.37, 34.9], [1.9, 3.22, 34.34], [0.0, 6.28, 33.89], [1.9, 12.84, 33.32], [1.9, 5.25, 33.41], [1.9, 9.15, 33.24], [0.0, 11.84, 32.78], [1.9, 14.75, 32.21], [0.0, 6.13, 31.63], [0.0, 13.79, 31.58], [0.0, 2.47, 31.56], [1.9, 5.19, 31.27]], "largest_force_eV_per_A": 0.031}, "notes_on_the_results": {"warnings": ["r²SCAN all but closes SnO's gap, so its edges are less sure.", "The slab of Tb₂O₂Te carries a field, by which its levels are put 0.14 eV higher at the interface than in its middle. The values are less sure for that."]}, "run_times": ["structure search with the learned potential PET-MAD and D3 (150 atoms): 304 s on 16 vCPUs (AMD EPYC).", "r²SCAN+rVV10 potentials and edges of a bulk crystal in our DFT code, 2 runs (4 to 5 atoms): 7 s each on 16 vCPUs (AMD EPYC, Intel Xeon).", "HSE06 band edges of a bulk crystal in our DFT code (4 atoms): 8 s on 16 vCPUs (AMD EPYC).", "HSE06 band edges of a bulk crystal in our DFT code (5 atoms): 41 s on 16 vCPUs (AMD EPYC).", "r²SCAN+rVV10 relaxation of a slab in our DFT code, 3 runs (70 to 150 atoms): 94 to 710 s each on 16 vCPUs (Intel Xeon).", "r²SCAN+rVV10 single point of a slab in our DFT code, 3 runs (70 to 150 atoms): 74 to 356 s each on 16 vCPUs (Intel Xeon)."]}